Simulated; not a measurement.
{"formula": "TaNiS5", "space_group": "Cmcm", "property": "phonon spectrum", "method": {"name": "harmonic phonons by finite displacements in r²SCAN+rVV10", "program": "The DFT code for the forces and phonopy 4.13 for the interpolation, with our own scripts for the force constants and sums", "known_error": "In our tests on crystals that r²SCAN makes metals without moments, the entropy at 298 K was typically 2% from the measured one and at worst 13% too low (13 crystals), the highest optical frequency at Γ, without any longitudinal shift, typically 4% and at worst 14% (14), and the zone's boundary wasn't tested."}, "notes": ["The force constants are from frozen waves at 6 distinct wavevectors, on a superlattice that is at least 6 Å across. The softest waves were calculated again with more k-points.", "The electrons are smeared by 0.15 eV, which weakens any anomaly that comes from the Fermi surface.", "The sums over the modes are given whether or not the crystal survives to each temperature, and leave out anharmonicity, thermal expansion and the electrons' part.", "The k-points can move a metal's low modes far: in our tests a denser mesh raised one by half in one metal, and made a large imaginary one real in another.", "An instability that the Fermi surface causes between the calculated wavevectors could be missed, as could a weak one to a uniform strain.", "The Debye temperature is that of a Debye spectrum with the same mean frequency, and can lie far from the usual one, which rests on the sound waves.", "The dispersion's lines are in the reciprocal axes of the conventional cell, and run from Γ up to the wave that doubles the primitive cell. A point with * is interpolated, which is least sure for the lowest branches, and can make a real mode imaginary. On a superlattice under 10 Å across, a low mode with * can be off by half or more, as one was in our test of HfVGe.", "Wavevectors q are in the reciprocal axes of the conventional cell. After ≡ comes the shortest equivalent one.", "The values leave out spin–orbit coupling."], "caution": "Some of these results are doubtful; see the notes after them.", "structure": {"cell": {"a": 3.301, "b": 12.06, "c": 13.012}, "sites": [["Ni", "4a", 0, 0, 0], ["Ta", "4c", 0, 0.4976, 0.25], ["S", "4c", 0, 0.8445, 0.25], ["S", "8f", 0, 0.1032, 0.1437], ["S", "8f", 0, 0.3995, 0.0739]], "relaxed_in": "r²SCAN+rVV10", "starting_structure": "a guess, made by putting other elements into another crystal's structure, and relaxing or resizing it with learned potentials"}, "values": {"has_imaginary_modes": false, "highest_frequency_cm-1": 368, "optical_frequencies_at_gamma_cm-1": [50, 60, 67, 75, 103, 119, 125, 157, 158, 176, 182, 195, 210, 227, 230, 230, 234, 236, 246, 249, 255, 270, 271, 281, 285, 296, 299, 312, 312, 317, 322, 332, 337, 338, 338, 346, 360, 364, 366], "frequencies_at_zone_boundary_cm-1": {"q = (1, 0, 0) ≡ (0, 1, 0)": [17, 22, 50, 61, 63, 66, 77, 102, 121, 123, 156, 164, 168, 179, 196, 209, 229, 230, 236, 236, 237, 246, 253, 257, 269, 273, 284, 286, 291, 299, 308, 310, 316, 324, 333, 337, 339, 339, 346, 356, 362, 368], "q = (0, 0, 1/2)": [19, 19, 32, 32, 68, 68, 102, 102, 102, 102, 158, 158, 182, 182, 207, 207, 227, 227, 236, 236, 239, 239, 248, 248, 277, 277, 279, 279, 301, 301, 308, 308, 324, 324, 327, 327, 345, 345, 352, 352, 365, 365], "q = (1, 0, 1/2) ≡ (0, 1, 1/2)": [38, 38, 47, 47, 68, 68, 97, 97, 102, 102, 160, 160, 179, 179, 204, 204, 227, 227, 237, 237, 242, 242, 249, 249, 279, 279, 280, 280, 298, 298, 308, 308, 322, 322, 329, 329, 346, 346, 350, 350, 365, 365], "q = (1/2, 1/2, 1/2)": [98, 98, 122, 122, 144, 144, 152, 152, 173, 173, 181, 181, 209, 209, 230, 230, 244, 244, 252, 252, 270, 270, 284, 284, 296, 296, 301, 301, 318, 318, 319, 319, 325, 325, 328, 328, 341, 341, 345, 345, 349, 349], "q = (1/2, 1/2, 0)": [98, 103, 118, 119, 125, 158, 158, 158, 172, 172, 176, 191, 209, 211, 220, 238, 243, 248, 252, 254, 257, 282, 288, 288, 288, 293, 300, 304, 306, 316, 318, 319, 323, 327, 331, 332, 336, 338, 341, 342, 346, 358]}, "dispersion_cm-1": {"(ζ, 0, 0)": {"ζ = 0": [0, 0, 0, 50, 60, 67, 75, 103, 119, 125, 157, 158, 176, 182, 195, 210, 227, 230, 230, 234, 236, 246, 249, 255, 270, 271, 281, 285, 296, 299, 312, 312, 317, 322, 332, 337, 338, 338, 346, 360, 364, 366], "ζ = 1/2*": [98, 103, 118, 119, 125, 158, 158, 158, 172, 172, 176, 191, 209, 211, 220, 239, 245, 245, 252, 254, 258, 282, 288, 288, 289, 293, 301, 304, 306, 316, 318, 319, 323, 327, 331, 332, 336, 338, 340, 343, 346, 358], "ζ = 1": [17, 22, 50, 61, 63, 66, 77, 102, 121, 123, 156, 164, 168, 179, 196, 209, 229, 230, 236, 236, 237, 246, 253, 257, 269, 273, 284, 286, 291, 299, 308, 310, 316, 324, 333, 337, 339, 339, 346, 356, 362, 368]}, "(0, ζ, 0)": {"ζ = 0": [0, 0, 0, 50, 60, 67, 75, 103, 119, 125, 157, 158, 176, 182, 195, 210, 227, 230, 230, 234, 236, 246, 249, 255, 270, 271, 281, 285, 296, 299, 312, 312, 317, 322, 332, 337, 338, 338, 346, 360, 364, 366], "ζ = 1/2*": [12, 15, 35, 57, 63, 64, 76, 102, 120, 124, 156, 163, 170, 180, 196, 210, 230, 230, 232, 236, 236, 246, 251, 256, 270, 272, 282, 286, 293, 299, 310, 312, 316, 324, 332, 336, 339, 339, 346, 358, 363, 367], "ζ = 1": [17, 22, 50, 61, 63, 66, 77, 102, 121, 123, 156, 164, 168, 179, 196, 209, 229, 230, 236, 236, 237, 246, 253, 257, 269, 273, 284, 286, 291, 299, 308, 310, 316, 324, 333, 337, 339, 339, 346, 356, 362, 368]}, "(0, 0, ζ)": {"ζ = 0": [0, 0, 0, 50, 60, 67, 75, 103, 119, 125, 157, 158, 176, 182, 195, 210, 227, 230, 230, 234, 236, 246, 249, 255, 270, 271, 281, 285, 296, 299, 312, 312, 317, 322, 332, 337, 338, 338, 346, 360, 364, 366], "ζ = 1/4*": [6, 16, 36, 37, 48, 82, 86, 93, 114, 119, 158, 158, 178, 183, 199, 210, 227, 230, 232, 234, 236, 243, 248, 253, 273, 273, 280, 283, 297, 302, 307, 314, 318, 323, 328, 332, 343, 343, 347, 358, 364, 366], "ζ = 1/2": [19, 19, 32, 32, 68, 68, 102, 102, 102, 102, 158, 158, 182, 182, 207, 207, 227, 227, 236, 236, 239, 239, 248, 248, 277, 277, 279, 279, 301, 301, 308, 308, 324, 324, 327, 327, 345, 345, 352, 352, 365, 365]}}, "density_of_states": {"bin_width_cm-1": 20, "percent_of_modes": [0, 1, 2, 3, 4, 4, 3, 6, 6, 4, 2, 7, 10, 5, 8, 12, 12, 8, 2]}, "mean_frequency_cm-1": 239, "mean_frequency_by_element_cm-1": {"Ni": 242, "Ta": 151, "S": 256}, "debye_temperature_of_the_mean_frequency_K": 459, "widest_gap_cm-1": 0, "zero_point_energy_meV_per_atom": 44.5, "vibrational_free_energy_meV_per_atom": {"50 K": 44, "100 K": 42, "200 K": 30, "298 K": 8, "600 K": -100, "1000 K": -301}, "vibrational_entropy_J_per_K_mol_atoms": {"50 K": 1.8, "100 K": 6.5, "200 K": 17.1, "298 K": 25.4, "600 K": 41.7, "1000 K": 54.2}, "isochoric_heat_capacity_J_per_K_mol_atoms": {"50 K": 3.6, "100 K": 10.8, "200 K": 19.3, "298 K": 22.1, "600 K": 24.2, "1000 K": 24.7}, "isochoric_specific_heat_at_298_K_J_per_g_K": 0.387, "mean_on_site_force_constant_N_per_m": {"Ni": 233, "Ta": 329, "S": 135}, "rms_displacement_along_one_axis_at_298_K_Å": {"Ni": 0.082, "Ta": 0.077, "S": 0.092}, "rms_displacement_along_one_axis_at_0_K_Å": {"Ni": 0.04, "Ta": 0.03, "S": 0.05}, "rms_displacement_by_axis_at_298_K_Å": {"Ni": {"a": 0.076, "b": 0.097, "c": 0.072}, "Ta": {"a": 0.064, "b": 0.092, "c": 0.072}, "S": {"a": 0.085, "b": 0.098, "c": 0.093}}}, "ground_state": {"method": "r²SCAN+rVV10", "program": "dft", "energy_above_hull_meV_per_atom": 83, "magnetic_order": "none"}, "notes_on_the_results": {"notes": ["The zone's boundary is listed only where a wave doubles the cell. The softest mode there has 47% of its kinetic energy on Ta, 39% on S and 14% on Ni, and moves the atoms mostly along c.", "The spectrum has no gap wider than 6 cm⁻¹.", "The displacements are rough, since they rest on long waves that slide layers, chains or molecules past one another."]}, "run_times": {"this_property": ["r²SCAN+rVV10 single point, 79 runs: from 6 s (14 atoms, 192 k-points) to 2.5 min (28 atoms, 216 k-points) on 16 vCPUs, summing to 67 min.", "phonopy, phonon spectrum and thermal properties from given force constants (14 atoms): 2 s on 4 vCPUs (Intel Xeon).", "phonopy, phonon density of states from given force constants (14 atoms): 1 s on 4 vCPUs (Intel Xeon).", "phonopy, phonon dispersion from given force constants (14 atoms): 2 s on 4 vCPUs (Intel Xeon).", "Together these used 18 vCPU-hours."]}}